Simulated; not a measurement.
{"series": "Pairs of Y on a site of Zr with a defect on a site of Zr in monoclinic ZrO2, at the charge +1", "what_changes": "the partner", "about": "These values are gathered from the members' own records, and the series may have further members that aren't given here. A pair of members is compared in the methods that have both. The methods disagree on it if two put it in opposite orders, each by more than any stated margin, and it's otherwise too close to tell if one is within that margin. Signs are counted likewise. A percentage is null where the mean size is within the margin. Agreement between methods doesn't show that they're right.", "quantities": [{"quantity": "the relaxation volume with the Fermi level tied to the conduction band's edge, in Å³", "methods_and_checks": ["Plane-wave PAW DFT, from supercells' stresses, with each method on its own lattice. Against measurements, and as a share of their mean size, HSE06 missed the volumes of 12 dopants in Si, Ge, GaAs and diamond by 20% on average, the pressure shifts of 16 levels in Si, Ge, GaAs and InP by 19%, and the traceless dipoles of 6 defects in Si and diamond by 26%, with every clear sign right. Most of those levels' shifts are largely the band's own. No other host was checked, and so no oxide or nitride."], "members": [{"member": "Nb on a site of Zr", "HSE06": 2.4, "DD-r²SCAN": 2.3, "HSEsol": 1.8}, {"member": "Ta on a site of Zr", "HSE06": 2.5, "DD-r²SCAN": 2.3, "HSEsol": 2.1}], "agreement": {"margin": 0.7, "all methods": {"on_each_member's_sign": {"agree": 2, "disagree": 0}, "on_each_pair's_order": {"agree": 0, "disagree": 0, "too_close_to_tell": 1}}, "DD-r²SCAN against HSE06": {"on_each_member's_sign": {"agree": 2, "disagree": 0}, "on_each_pair's_order": {"agree": 0, "disagree": 0, "too_close_to_tell": 1}, "mean_difference": -0.15, "mean_absolute_difference_as_percent_of_the_mean_size": 6.1, "mean_absolute_difference_in_changes_between_members_as_percent_of_their_mean_size": null}, "HSEsol against HSE06": {"on_each_member's_sign": {"agree": 2, "disagree": 0}, "on_each_pair's_order": {"agree": 0, "disagree": 0, "too_close_to_tell": 1}, "mean_difference": -0.5, "mean_absolute_difference_as_percent_of_the_mean_size": 20.4, "mean_absolute_difference_in_changes_between_members_as_percent_of_their_mean_size": null}}}]}